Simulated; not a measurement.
{"property": "nucleation of a metal on a surface: a small cluster", "metal": "Ir", "atoms": 3, "substrate": "Si(100)-(2×1), with one H on each dimer atom", "series": ["Ir clusters on Si(100)-(2×1), with one H on each dimer atom, by the number of atoms", "Clusters of 3 atoms on Si(100)-(2×1), with one H on each dimer atom, by the metal", "Clusters of 3 Ir atoms, by the substrate"], "slab": "The slab was cut from the bulk crystal, with 7 atomic layers and an H-capped back. The lowest 2 layers and their H are held. Its cell has 80 atoms. This is the flat monohydride, whereas a wafer that was last cleaned in HF is rougher and richer in H.", "method": "Plane-wave PAW DFT, with a dipole correction, a 2×2 k-mesh shifted off Γ and 0.03 eV of Gaussian smearing, from which the energies are extrapolated to none. r²SCAN+rVV10 (cutoff 570 eV) chose the structures. PBEsol (510 eV) and rev-vdW-DF2 (510 eV) relaxed those again wherever they give a value, with no wider search. All are on r²SCAN+rVV10's lattice. In the DFT code each final energy had a search for lower electronic states with collinear spins, which doesn't try every magnetic order. There is no spin–orbit, zero-point or thermal term, and no vibrations were calculated. The free atom is in each method's lowest state, which needn't be the real atom's.", "search": "The learned potentials PET-MAD-S v1.6.0 and PET-OMat-S v1.0.0 (with D3) and a third one relaxed 594 random, grown and altered starts, some of them as deep as the lone adatom, and any that split or came within 4.3 Å of its periodic image was dropped. r²SCAN+rVV10 at 450 eV on a 1×1 k-mesh shifted off Γ began to relax 12 of their low structures, and went on with 5, of which 2 had the full settings. A potential also chose some of the relaxations' steps, but every structure here ends on DFT's own forces (at most 0.06 eV/Å, or 0.08 in the other relaxed methods). The lone adatom was relaxed from a structure that another search had found.", "definitions": "On the learned potentials most of this metal's clusters break bonds of this surface, so flat and heaped ones aren't compared. The energies are of the lowest structure that was met by relaxing clusters onto the surface, and include any reaction, so the binding against free atoms is only a lower bound. A positive binding is a gain.", "known_errors": "This method missed our own marks against measurements. In r²SCAN+rVV10, dimers' binding on metals had a median error of 47% (0.09 eV; always guessing the measured median gives 34%), too strong in 6 of 14, with the right sign in 10 of 11 changes over 0.1 eV. Lone atoms' binding, nearly all on metals, had a median error of 26% (0.53 eV; always guessing the measured median gives 15%), too strong in 21 of 26, with the right sign in 48 of 62 changes over 0.1 eV. Whether the flat cluster of six is the lower gave the observed wetting in 50 of 59 pairs, and wrongly said 'wets' in 9 and 'does not wet' in 0, while guessing that metals alone are wetted gets 50. No nitride, silica or passivated face was among these. A search of twice the effort from another seed, on 5 random pairs of this sort, ended over 0.1 eV lower for 3 of 10 structures and as much higher for 1 (by at most 0.6 eV, or 4% of that one's binding against free atoms).", "doubts": ["Some of these results are doubtful; see the notes after them."], "energies_eV": {"binding per atom, against lone adatoms": {"r²SCAN+rVV10": 0.77, "PBEsol": 0.71, "rev-vdW-DF2": 0.79}, "energy per atom over the bulk metal": {"r²SCAN+rVV10": 1.01, "PBEsol": 0.75, "rev-vdW-DF2": 1.0}, "binding per atom, against free atoms": {"r²SCAN+rVV10": 6.57, "PBEsol": 7.62, "rev-vdW-DF2": 6.71}}, "agreement_on_the_sign": {"binding per atom, against lone adatoms": "all 3 methods agree"}, "structures_in_r²SCAN+rVV10": {"surface_cell_ang": [[10.87, 0.0], [0.0, 10.87]], "lowest": {"shape": "planar", "distances_between_neighbours_ang": [2.78, 2.81], "each_atom's_nearest_in_the_slab_ang": ["Si 2.36, Si 2.41, Si 2.42, Si 2.45, Si 2.50, Si 2.50", "Si 2.40, Si 2.41, Si 2.44, Si 2.46, Si 2.54, Si 2.61", "Si 2.27, Si 2.32, Si 2.35, Si 2.38, Si 2.51"], "heights_over_the_clean_slab's_highest_atom_but_H_ang": [-1.56, -2.76, -0.98], "slab_bonds_parted": {"Si–Si": 3}, "largest_move_of_a_slab_atom_but_H_ang": 1.67, "atoms'_Hirshfeld_moments_muB": [0.1, 0.1, 0.2], "moment_of_the_cell_muB": 1.0, "highest_filled_and_lowest_empty_level_on_the_mesh_from_the_vacuum_eV": [-4.49, -4.28], "binding_within_the_cluster_lifted_off_and_frozen_eV": 4.78, "binding_of_that_frozen_cluster_to_the_slab_eV": 14.93, "distance_to_its_periodic_image_ang": 7.0, "atoms_from_its_middle_ang": ["Ir -0.40 2.02 0.21", "Ir 0.86 -0.18 -1.00", "Ir -0.47 -1.85 0.79"], "nearest_slab_atoms_ang": ["Si -0.55 -3.38 2.46", "Si 0.39 0.19 1.47", "Si 1.17 -2.55 -0.75", "Si -1.51 -0.12 -0.46", "Si 0.26 1.87 -2.11", "Si -2.78 1.74 0.50", "Si 1.70 3.04 -0.55", "Si 2.85 -1.08 -2.14", "Si 0.13 4.45 0.54", "Si -2.22 -3.61 0.44", "Si -1.75 3.50 1.77", "Si 1.45 0.22 -3.51", "H -1.48 3.19 3.20"]}}, "lone_adatom": {"binding_against_the_free_atom_eV": {"r²SCAN+rVV10": 5.8, "PBEsol": 6.91, "rev-vdW-DF2": 5.92}, "in_r²SCAN+rVV10": {"each_atom's_nearest_in_the_slab_ang": ["Si 2.36, Si 2.38, Si 2.38, Si 2.42, Si 2.42, Si 2.43"], "heights_over_the_clean_slab's_highest_atom_but_H_ang": [-1.58], "largest_move_of_a_slab_atom_but_H_ang": 0.18, "bader_charge_e": -1.54, "atoms'_Hirshfeld_moments_muB": [0.0], "moment_of_the_cell_muB": 0.0, "work_function_eV": 4.62}}, "free_atom's_unpaired_electrons": {"r²SCAN+rVV10": 3.0, "PBEsol": 3.0, "rev-vdW-DF2": 3.0, "HSE06+D3(BJ)": 3.0}, "bulk_metal_cohesive_energy_eV": {"r²SCAN+rVV10": 7.58, "PBEsol": 8.38, "rev-vdW-DF2": 7.71}, "clean_slab_in_r²SCAN+rVV10": {"band_edges_from_the_vacuum_on_a_2x2_mesh_through_Gamma_eV": [-5.19, -3.77]}, "other_runs": "Those of the lone adatom, the clean slab and the other references are in this pair's record of two atoms, and each smaller cluster's in its own.", "notes_on_the_results": {"doubts": ["The lone adatom lies 1.6 Å below the slab's highest atom but H, and so in the surface or a hollow of it.", "An atom of the lowest cluster of 2 lies 1.6 Å below the slab's highest atom but H, and so in the surface or a hollow of it.", "Under the lowest cluster, a slab atom over 4.5 Å away moved by 1.4 Å, so its energy may include a change of the surface itself.", "An atom of the lowest cluster lies 2.8 Å below the slab's highest atom but H, and so in the surface or a hollow of it.", "On the learned potentials, bonds of the slab parted under 100% of the clusters of four that were let down on it. Such structures are many, so a lower one may well have been missed, for the lone adatom too."]}, "run_times": ["relaxations with a learned potential, and not DFT, 2 runs (83 atoms): 18 to 20 s each on one shared H100.", "search for a cluster's structures on the learned potential PET-MAD-S v1.6.0 (83 atoms): 1,743 s on 8 vCPUs (AMD EPYC).", "search for a cluster's structures on the learned potential PET-OMat-S v1.0.0 (83 atoms): 1,108 s on 8 vCPUs (AMD EPYC).", "r²SCAN+rVV10 points of a first look at a cluster, in the DFT code, 3 runs (83 atoms): 119 to 135 s each on 8 vCPUs (AMD EPYC, Intel Xeon).", "r²SCAN+rVV10 points of a first look at a cluster (first steps chosen on PET-OMat-S v1.0.0, corrected to them), in the DFT code, 2 runs (83 atoms): 83 to 146 s each on 8 vCPUs (AMD EPYC, Intel Xeon).", "r²SCAN+rVV10 points of a first look at a cluster (first steps chosen on PET-MAD-S v1.6.0, corrected to them), in the DFT code, 3 runs (83 atoms): 96 to 115 s each on 8 vCPUs (AMD EPYC).", "r²SCAN+rVV10 points that relax a cluster (first steps chosen on PET-OMat-S v1.0.0, corrected to them), in the DFT code (83 atoms): 53 s on 8 vCPUs (Intel Xeon).", "r²SCAN+rVV10 points that relax a cluster (first steps chosen on PET-MAD-S v1.6.0, corrected to them), in the DFT code (83 atoms): 181 s on 8 vCPUs (Intel Xeon).", "r²SCAN+rVV10 points that relax a cluster, with the search for lower states (first steps chosen on PET-OMat-S v1.0.0, corrected to them), in the DFT code (83 atoms): 338 s on 16 vCPUs (AMD EPYC).", "search for a cluster's structures at the lone adatom's depth, on the learned potential PET-MAD-S v1.6.0 (83 atoms): 82 s on 16 vCPUs (Intel Xeon).", "search for a cluster's structures at the lone adatom's depth, on the learned potential PET-OMat-S v1.0.0 (83 atoms): 78 s on 16 vCPUs (AMD EPYC).", "r²SCAN+rVV10 points of a first look at a cluster (first steps chosen on PET-MAD-S v1.6.0, corrected to them), in the DFT code, 2 runs (83 atoms): 18 to 30 s each on one H100.", "r²SCAN+rVV10 points of a first look at a cluster (first steps chosen on PET-OMat-S v1.0.0, corrected to them), in the DFT code, 2 runs (83 atoms): 18 s each on one H100.", "r²SCAN+rVV10 points that relax a cluster (first steps chosen on PET-MAD-S v1.6.0, corrected to them), in the DFT code, 2 runs (83 atoms): 19 to 21 s each on one H100.", "r²SCAN+rVV10 points that relax a cluster, with the search for lower states (first steps chosen on PET-MAD-S v1.6.0, corrected to them), in the DFT code (83 atoms): 34 s on one H100.", "PBEsol points that relax a cluster, with the search for lower states (first steps chosen on PET-MAD-S v1.6.0, corrected to them), in the DFT code (83 atoms): 28 s on one H100.", "rev-vdW-DF2 points that relax a cluster, with the search for lower states (first steps chosen on PET-MAD-S v1.6.0, corrected to them), in the DFT code (83 atoms): 41 s on one H100.", "r²SCAN+rVV10 single points of a cluster lifted off its slab, with the search for lower states, in the DFT code (3 atoms): 20 s on one H100."]}